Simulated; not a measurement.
{"property": "local vibrational modes of a defect", "host": "orthorhombic Si₂N₂O", "formula": "Si2N2O", "defect": "a vacancy of O paired with an interstitial H", "symbol": "v_O–H_i", "charge": "+1", "space_group_of_the_host": "Cmc2_1", "series": ["Local modes of an interstitial H paired with another defect, in orthorhombic Si₂N₂O", "Local modes of v_O–H_i in orthorhombic Si₂N₂O, by charge", "Local modes of v_O–H_i(+1) across hosts"], "method": "Every value is calculated by DFT, and not measured, in the plane-wave PAW program VASP 6.6.1, and is in the meta-GGA r²SCAN unless it's under another method's name. The cell has 80 sites, on the lattice of r²SCAN in our DFT code, with one mean-value k-point, a cutoff of 500 eV and the PAW files H_GW, N_GW_new, O_GW_new and Si. Its charge has a uniform background, and its forces no correction for that. Each run began with a rough one in PBEsol, from neutral atoms, whose mismatch in charge can set off a BRMIX warning there. The form and spin that it starts from were the lowest at this charge in HSE06, in a search of many sites, shapes and spins in our DFT code, on an earlier build, in which this charge is stable for some Fermi levels. That leaves out states whose carrier spreads into the host's bands. Such a search misses a lower form in about 4% of cases. r²SCAN relaxed that start, and moved the light atom (H#1) by ±0.02 Å along three axes. The other force constants began as the perfect supercell's in r²SCAN, with guessed springs for new bonds. Those that a local mode needs were then calculated, by further moves along it, until at least 95% of it lay along calculated moves. That analysis is by our own code. To compare methods, the screened hybrid HSE06 and the GGAs PBEsol and RPBE were each set to relax the defect in that cell, and to move it there along the highest of those modes, up to three (only the highest of a degenerate set), allowing for a small change in their shape. All keep that one lattice. Each method's own would change its values. A stretch's anharmonic levels solve Schrödinger's equation on r²SCAN's curve along that mode alone. That leaves out its coupling to bends, rotation and the neighbours' own motion, which matters most for H between two atoms or in a strong hydrogen bond. There is no dispersion term, spin–orbit coupling, temperature or zero-point expansion of the lattice.", "lab_check": "For modes of H, r²SCAN passed a check against 43 measured lines, mostly stretches, in Si, Ge, III–V and II–VI compounds and oxides. Taking the anharmonic fundamental where one is given, it was 3.3% off on average and 12% at worst, and its changes between defects in one host were 15% off, with the right sign in all 61 that were over 3%. Ten of those stretches have only a harmonic value, which was 5% too high on average. With the same anharmonic shifts, HSE06 was about 4% off (mostly too high), PBEsol 6% (mostly too low) and RPBE 3%. Over both H and heavier atoms, 45 isotope shifts were 4.6% off. Most of the measured lines were read in abstracts, reviews and tables, and no mode in a gap of the host's bands was among them.", "known_error": "In 95 defects in oxides, nitrides and other crystals with wide gaps, a cell of about twice this size changed local modes by 0.5% on average and 2.6% at most, but for one that relaxed otherwise. A 2×2×2 k-mesh changed those of about 120 defects by 0.2% on average and 3% at most. Harder PAW files at 950 eV changed 115 defects' modes by 0.5% on average and 7% at most. Moving every atom changed three defects' by at most 0.2%. A mode near a band's edge can count as local in one cell and not in another, and one can be missed if it's weakly localised, above all in a gap, or if it lies mostly on a displaced neighbour. Under 1,000 cm⁻¹ HSE06's values, which come from its forces, are now and then rough. ", "definitions": "A local mode here lies outside the perfect crystal's phonon bands (over 1% above their top, or in a gap and 2.5% clear of them), and has at least 30% of its kinetic energy on the light atoms and their neighbours. The defect's other atoms may have modes of their own, which are given apart, and only where they were calculated and lie over 2% above the bands. The point group is that of the atoms within about 3 Å of the defect, to 0.05 Å. Modes that it makes degenerate are given as one, at their mean, since the cell's shape and its k-points can split them, and can lower the point group too. Wavenumbers are harmonic unless they're called anharmonic, and are for each element's commonest isotope. Whether a mode shows in infrared absorption or Raman scattering isn't calculated. A light atom's force constants and own wavenumbers are with every other atom held, along its three principal axes, and aren't lines of a spectrum. Its quartiles are those of the wavenumbers among which its kinetic energy along that axis is shared once all atoms move. Inside the host's bands these are rough, since they rest mostly on the perfect crystal's force constants, and are no sharp lines. A small v is a vacancy.", "notes": ["In the search the H simply filled the vacancy's site, so this is substitutional H."], "structure_in_r²SCAN": {"shape": "One H lies on a 2-fold site of O, with 2 Si at 1.70 to 1.71 Å.", "point_group": "Cs", "atoms_Å": {"H#1": "0.000 0.000 0.000", "Si#2": "1.678 -0.234 -0.177", "Si#3": "-1.680 -0.234 -0.178"}, "largest_force_left_eV/Å": 0.009}, "electrons_in_r²SCAN": {"net_spin_μB": 0, "least_gap_within_one_spin_at_the_k_point_eV": 3.94, "energies_of_other_net_spins_above_it_unrelaxed_eV": {"2 μB": 4.25}}, "top_of_the_host's_phonon_bands_in_r²SCAN": "1209 cm⁻¹, from the force constants of a perfect cell of 160 sites. Those lack the long-range field of the longest longitudinal optical waves, which may lie higher, or in a gap. Without that field a gap among the optical bands can also close, and a mode in it then isn't listed.", "local_modes": [{"r²SCAN_wavenumber_cm⁻¹": 1542, "degeneracy": 1, "lies": "28% above the host's phonon bands", "shares_of_its_kinetic_energy": {"H#1": 0.92}, "moves_for_a_longest_of_1": {"H#1": "-1.00 0.01 0.00"}, "changes_of_bonds_with_those_moves": {"H#1–Si#2": 0.99, "H#1–Si#3": -0.99}, "isotopes_in_r²SCAN": [{"change": "D in place of H at H#1", "no_value": "It then mixes with other modes, or no longer counts as local."}], "anharmonic_in_r²SCAN": {"fundamental_cm⁻¹": "not given, as the stretch pulls on the neighbours too hard for one coordinate to describe it, which makes its harmonic value rough too", "change_in_Si#2–H#1_in_Å_and_energy_in_eV": ["-0.356 0.806", "-0.178 0.166", "0.000 0.000", "0.178 0.164", "0.356 0.796"]}, "by_method_cm⁻¹": {"r²SCAN": 1542, "HSE06": 1537, "PBEsol": 1590, "RPBE": 1591}, "methods'_range_as_%_of_their_mean": 3.4}, {"r²SCAN_wavenumber_cm⁻¹": 854, "degeneracy": 1, "lies": "in the gap between the host's phonon bands, from 768 to 890 cm⁻¹", "motion": "H#1 moves across its bonds to Si#2 and Si#3: a bend, or wag.", "shares_of_its_kinetic_energy": {"H#1": 0.66, "Si#2": 0.03, "Si#3": 0.02}, "moves_for_a_longest_of_1": {"H#1": "0.00 -0.47 0.88"}, "isotopes_in_r²SCAN": [{"change": "D in place of H at H#1", "no_value": "It then mixes with other modes, or no longer counts as local."}], "by_method_cm⁻¹": {"r²SCAN": 854, "HSE06": 840, "PBEsol": 806, "RPBE": 805}, "methods'_range_as_%_of_their_mean": 5.9}], "light_atoms_in_r²SCAN": [{"atom": "H#1", "neighbours_Å": {"Si#2": 1.704, "Si#3": 1.705}, "angle_between_them_°": 160, "principal_axes": [{"axis": "-1.00 0.01 0.00", "force_constant_eV/Å²": 8.39, "own_wavenumber_cm⁻¹": 1504, "quartiles_cm⁻¹": [1540, 1540, 1540]}, {"axis": "0.01 0.89 0.45", "force_constant_eV/Å²": 2.94, "own_wavenumber_cm⁻¹": 891, "quartiles_cm⁻¹": [890, 900, 920]}, {"axis": "0.00 -0.45 0.89", "force_constant_eV/Å²": 2.68, "own_wavenumber_cm⁻¹": 850, "quartiles_cm⁻¹": [850, 850, 850]}], "harmonic_zero_point_energy_saved_by_D_meV": 58}], "bonds_by_method_Å": {"mean from H#1 to Si#2 and Si#3": {"r²SCAN": 1.704, "HSE06": 1.707, "PBEsol": 1.7, "RPBE": 1.69}}, "host_crystal": {"primitive_cell_Å": ["0.0000 0.0000 4.8559", "4.4423 2.7505 0.0000", "-4.4423 2.7505 0.0000"], "supercell_matrices": {"80 sites": [[0, 2, 0], [1, -1, -2], [-2, 1, 0]]}}, "run_times": ["r²SCAN relaxation, force constants and local modes, in VASP, in the small cell (80 atoms): 1,777 s on 16 vCPUs (AMD EPYC).", "HSE06 relaxation and displacements, in VASP, in the small cell (80 atoms): 807 s on 32 vCPUs (Intel Xeon).", "PBEsol relaxation and displacements, in VASP, in the small cell (80 atoms): 329 s on 16 vCPUs (AMD EPYC).", "RPBE relaxation and displacements, in VASP, in the small cell (80 atoms): 357 s on 16 vCPUs (AMD EPYC).", "r²SCAN single point at another spin, in VASP, in the small cell (80 atoms): 112 s on 16 vCPUs (AMD EPYC)."]}